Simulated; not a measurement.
{"material": "Pmmm KAuO₂(010) on Pnnm FeSe₂(101)", "family": "junctions of semiconductors and insulators", "design": {"substrate": "FeSe2", "film": "KAuO2", "fit": 1}, "method": "One abrupt interface between two stoichiometric slabs in vacuum, at 0 K, with the film strained to the substrate. Indices are on the axes of each space group's standard setting. Each crystal was relaxed beforehand in r²SCAN+rVV10 in VASP. The learned potential PET-MAD ranked its faces and endings, and with D3 chose the arrangement, and but for magnetic metals and some other magnets set the film's thinning and inner displacements and each slab's far face, which DFT holds as they are. r²SCAN+rVV10 in our DFT code (PAW, 480 eV, dipole correction) relaxed up to 6 Å on each side of the interface, and the same atoms of each slab alone, for up to three pairs of endings. The values are those of the pair with the highest work of separation less the cost of its two cuts, which is the potential's. Band edges are those of the unstrained bulk crystals in HSE06, plus any spin–orbit shift, lined up by the atoms' potentials in each slab's middle, and followed to the interface along any field there. The spin–orbit shifts of FeSe₂ and KAuO₂ are from r²SCAN in VASP.", "check_against_measurements": {"summary": "The valence offsets were compared with published measurements on 103 pairs, whatever face was measured, and the conduction offsets on 40, many of them derived from measured gaps. They were 0.91 and 0.93 eV off (root mean square). Half of the valence offsets were within 0.38 eV, but 19 missed by over 1 eV, and the worst by 3.9 eV. Sorted afterwards, those with a face that is said to be made neutral by a partly filled plane, or with a warning of a field, did no better than predicting no change, and those with a gap of over 6 eV were about 1.2 eV off. The work and the dipole are unchecked. About a fifth of the library was added after this comparison: most of its magnets, ordered alloys and semimetals, every crystal of over 24 atoms, and those with Pr, Nd or a noble gas.", "properties": {"valence offset": {"bar": "missed, with a mean error in a change of 0.92 eV, against a bar of 0.35 and 1.76 for predicting no change", "least_change_taken_as_resolved": "0.95 eV"}, "conduction offset": {"bar": "missed, with a mean error in a change of 0.70 eV, against a bar of 0.35 and 1.42 for predicting no change", "least_change_taken_as_resolved": "0.95 eV"}}}, "warnings": ["Nothing tests how far the two crystals would react in time, or whether this interface could be grown. Other faces, endings or oxygen contents can give very different values."], "caution": "Some of these results are doubtful; see the notes after them.", "substrate": {"formula": "FeSe2", "space_group": "Pnnm", "lattice_lengths_A": [4.77, 5.745, 3.572], "face": "(101)", "cells_in_the_ending": 1, "outer_planes_before_relaxing": "Se₂, Fe₂ at 0.6 Å, Se₂ at 1.2 Å, Se₂ at 2.9 Å", "on_the_relaxed_bare_face": "each element's outermost atom lies at a depth of 0.0 Å for Se and 0.7 Å for Fe", "hse06_gap_eV": 1.55, "r2scan_rvv10_gap_without_spin_orbit_coupling_eV": 0.79, "spin_orbit_coupling_included": true, "bare_ionisation_energy_eV": 5.48, "bare_electron_affinity_eV": 3.92}, "film": {"formula": "KAuO2", "space_group": "Pmmm", "lattice_lengths_A": [3.025, 3.519, 5.806], "face": "(010)", "cells_in_the_ending": 2, "outer_planes_before_relaxing": "K, Au₂O₄ at 1.8 Å", "on_the_relaxed_bare_face": "each element's outermost atom lies at a depth of 0.0 Å for K, 1.5 Å for Au and 1.5 Å for O", "note": "The lattice lengths are the unstrained crystal's, and the bare levels the strained film's.", "hse06_gap_eV": 2.88, "r2scan_rvv10_gap_without_spin_orbit_coupling_eV": 1.52, "spin_orbit_coupling_included": true, "bare_ionisation_energy_eV": 3.76, "bare_electron_affinity_eV": 0.88}, "fit": "2 cells of KAuO₂(010) on 1 of FeSe₂(101), with [001] along [010], in 34.2 Å² and 104 atoms; the film is strained by −1.1% and −1.5% in the plane and +1.2% along its normal", "values": {"valence_offset_eV": 0.2, "conduction_offset_eV": 1.53, "work_of_separation_J_per_m2": 0.29, "shortest_distance_across_A": 3.35, "interface_dipole_eV": -1.52, "alignment": "staggered (type II), with the lower conduction edge in FeSe₂ and the higher valence edge in KAuO₂"}, "standard_errors": {}, "definitions": {"valence_offset_eV": "The film's valence edge less the substrate's.", "conduction_offset_eV": "The film's conduction edge less the substrate's.", "work_of_separation_J_per_m2": "The energy to part the interface into two relaxed slabs, with the film still strained.", "shortest_distance_across_A": "The shortest distance between an atom of the substrate and one of the film.", "interface_dipole_eV": "How far joining raises the film's levels against the substrate's, from where a common vacuum level puts them."}, "search": ["the learned potential PET-MAD, with D3's dispersion, relaxed 32 placings, and has a work of separation of 0.42 J/m² for this one", "FeSe₂ ends, before relaxing and in one cell of its face, in Se₂, Fe₂ at 0.6 Å, Se₂ at 1.2 Å, Se₂ at 2.9 Å", "KAuO₂(010) is made neutral by a partly filled outer plane, and ends, before relaxing and in 2 cells of its face, in K, Au₂O₄ at 1.8 Å"], "other_endings": [], "bonding": "shortest distance across 3.35 Å (K–Se, the film's atom first); contacts within 1.17 times their covalent radii and 0.7 Å of both atoms' shortest: K–Se 8.8 per nm² at 3.35–3.68 Å, K–Fe 5.8 per nm² at 3.68–3.71 Å", "structure": {"cell_A": [[5.745, 0.0, 0.0], [0.0, 5.959, 0.0], [0.0, 0.0, 61.44]], "symbols": "Se Se Fe Fe Se Se Se Se Fe Fe Se Se Se Se Fe Fe Se Se Se Se Fe Fe Se Se Se Se Fe Fe Se Se Se Se Fe Fe Se Se Se Se Fe Fe Se Se Se Se Fe Fe Se Se K Au O O Au O O K K Au O O Au O O K K Au O O Au O O K K Au O O Au O O K K Au O O Au O O K K Au O O Au O O K K Au O O Au O O K", "substrate_atoms": 48, "positions_from_the_learned_potential_A": [[2.11, 2.13, 6.65], [0.75, 5.12, 6.65], [0.08, 2.99, 7.38], [2.79, 0.01, 7.38], [3.63, 3.77, 7.75], [4.98, 0.79, 7.75], [2.11, 0.09, 9.5], [0.76, 3.07, 9.5], [0.0, 0.93, 10.06], [2.87, 3.91, 10.06], [3.63, 1.74, 10.68], [4.99, 4.72, 10.68], [2.12, 3.93, 12.31], [0.75, 0.95, 12.31], [0.0, 4.74, 12.92], [2.87, 1.76, 12.92], [3.62, 5.56, 13.53], [4.99, 2.58, 13.53], [2.12, 1.79, 15.17], [0.75, 4.77, 15.17], [0.0, 2.6, 15.78], [2.87, 5.58, 15.78], [3.62, 3.42, 16.39], [4.99, 0.44, 16.39], [2.12, 5.61, 18.03], [0.75, 2.63, 18.03], [0.0, 0.46, 18.64], [2.87, 3.44, 18.64], [3.62, 1.28, 19.25], [4.99, 4.26, 19.25], [2.12, 3.47, 20.89], [0.75, 0.49, 20.89], [0.0, 4.28, 21.5], [2.87, 1.3, 21.5], [3.62, 5.1, 22.11], [4.99, 2.12, 22.11], [2.11, 1.32, 23.74], [0.76, 4.31, 23.74], [5.74, 2.14, 24.35], [2.88, 5.12, 24.36], [3.63, 2.97, 24.91], [4.98, 5.95, 24.92], [2.11, 5.25, 26.68], [0.77, 2.27, 26.66], [5.66, 0.06, 27.06], [2.96, 3.05, 27.05], [3.63, 0.92, 27.81], [4.99, 3.9, 27.79], [0.81, 5.19, 54.79], [3.68, 5.2, 53.18], [2.35, 3.71, 53.23], [5.02, 3.71, 53.23], [3.68, 2.22, 53.25], [2.35, 0.72, 53.23], [5.02, 0.72, 53.23], [0.81, 5.19, 51.4], [0.81, 2.21, 51.54], [3.68, 5.19, 49.66], [2.34, 3.7, 49.67], [5.02, 3.7, 49.67], [3.68, 2.21, 49.66], [2.34, 0.72, 49.67], [5.03, 0.72, 49.67], [0.81, 5.19, 47.9], [0.81, 2.21, 47.9], [3.69, 5.19, 46.11], [2.34, 3.7, 46.12], [5.03, 3.71, 46.12], [3.69, 2.21, 46.11], [2.34, 0.72, 46.12], [5.03, 0.73, 46.12], [0.81, 5.19, 44.34], [0.81, 2.21, 44.34], [3.69, 5.19, 42.55], [2.34, 3.7, 42.55], [5.03, 3.71, 42.55], [3.69, 2.21, 42.55], [2.34, 0.72, 42.55], [5.03, 0.73, 42.55], [0.81, 5.19, 40.77], [0.81, 2.21, 40.77], [3.69, 5.19, 38.99], [2.34, 3.7, 38.99], [5.03, 3.71, 38.99], [3.69, 2.21, 38.99], [2.34, 0.72, 38.99], [5.03, 0.73, 38.99], [0.81, 5.19, 37.21], [0.81, 2.21, 37.21], [3.68, 5.19, 35.46], [2.35, 3.7, 35.46], [5.02, 3.7, 35.46], [3.68, 2.21, 35.46], [2.35, 0.72, 35.46], [5.02, 0.72, 35.46], [0.82, 5.18, 33.51], [0.81, 2.21, 33.7], [3.69, 5.18, 31.86], [2.36, 3.68, 31.9], [5.01, 3.68, 31.91], [3.69, 2.2, 31.93], [2.36, 0.71, 31.9], [5.02, 0.71, 31.9], [0.81, 2.2, 30.32]], "relaxed_positions_A": [[2.11, 2.13, 6.65], [0.75, 5.12, 6.65], [0.08, 2.99, 7.38], [2.79, 0.01, 7.38], [3.63, 3.77, 7.75], [4.98, 0.79, 7.75], [2.11, 0.09, 9.5], [0.76, 3.07, 9.5], [0.0, 0.93, 10.06], [2.87, 3.91, 10.06], [3.63, 1.74, 10.68], [4.99, 4.72, 10.68], [2.12, 3.93, 12.31], [0.75, 0.95, 12.31], [0.0, 4.74, 12.92], [2.87, 1.76, 12.92], [3.62, 5.56, 13.53], [4.99, 2.58, 13.53], [2.12, 1.79, 15.17], [0.75, 4.77, 15.17], [0.0, 2.6, 15.78], [2.87, 5.58, 15.78], [3.62, 3.42, 16.39], [4.99, 0.44, 16.39], [2.12, 5.61, 18.03], [0.75, 2.63, 18.03], [0.0, 0.46, 18.64], [2.87, 3.44, 18.64], [3.62, 1.28, 19.25], [4.99, 4.26, 19.25], [2.12, 3.47, 20.89], [0.75, 0.49, 20.89], [0.0, 4.28, 21.5], [2.87, 1.3, 21.5], [3.62, 5.1, 22.11], [4.99, 2.12, 22.11], [2.11, 1.33, 23.74], [0.76, 4.32, 23.75], [5.74, 2.15, 24.34], [2.87, 5.13, 24.35], [3.63, 3.0, 24.93], [4.97, 5.98, 24.93], [2.09, 5.27, 26.69], [0.76, 2.29, 26.65], [5.66, 0.09, 27.05], [2.94, 3.08, 27.04], [3.64, 1.0, 27.77], [4.95, 3.98, 27.76], [0.89, 5.08, 54.39], [3.76, 5.09, 52.78], [2.42, 3.6, 52.83], [5.09, 3.6, 52.83], [3.76, 2.11, 52.84], [2.42, 0.61, 52.83], [5.09, 0.61, 52.83], [0.89, 5.08, 51.0], [0.88, 2.11, 51.14], [3.75, 5.08, 49.26], [2.41, 3.59, 49.27], [5.1, 3.59, 49.27], [3.76, 2.1, 49.26], [2.41, 0.61, 49.27], [5.1, 0.61, 49.27], [0.89, 5.08, 47.5], [0.89, 2.1, 47.5], [3.76, 5.08, 45.71], [2.41, 3.59, 45.72], [5.1, 3.6, 45.71], [3.76, 2.1, 45.71], [2.41, 0.61, 45.72], [5.1, 0.62, 45.71], [0.89, 5.08, 43.93], [0.89, 2.1, 43.93], [3.76, 5.08, 42.15], [2.41, 3.59, 42.15], [5.1, 3.6, 42.15], [3.76, 2.1, 42.15], [2.41, 0.61, 42.15], [5.1, 0.62, 42.15], [0.89, 5.08, 40.37], [0.89, 2.1, 40.37], [3.76, 5.08, 38.59], [2.41, 3.59, 38.59], [5.1, 3.6, 38.59], [3.76, 2.1, 38.59], [2.41, 0.61, 38.59], [5.1, 0.62, 38.59], [0.89, 5.08, 36.81], [0.89, 2.1, 36.81], [3.77, 5.07, 35.03], [2.43, 3.58, 35.04], [5.11, 3.58, 35.03], [3.77, 2.09, 35.04], [2.43, 0.6, 35.04], [5.11, 0.6, 35.03], [0.9, 5.06, 33.16], [0.9, 2.08, 33.32], [3.78, 5.05, 31.47], [2.45, 3.56, 31.48], [5.11, 3.56, 31.51], [3.78, 2.07, 31.52], [2.45, 0.58, 31.49], [5.11, 0.58, 31.49], [0.91, 2.07, 29.99]], "largest_force_eV_per_A": 0.061}, "notes_on_the_results": {"warnings": ["KAuO₂'s bare levels, and so the dipole, are those of its partly filled plane, and may be far from a real surface's. So may the line-up, where the crystals hardly bond.", "The comparison with measurements had no search of the whole zone, and took every spin–orbit shift from r²SCAN, so it doesn't test how the edges of FeSe₂ are found here."]}, "run_times": ["structure search with the learned potential PET-MAD and D3 (104 atoms): 215 s on 16 vCPUs (AMD EPYC).", "r²SCAN+rVV10 potentials and edges of a bulk crystal in our DFT code, 2 runs (4 to 6 atoms): 5 to 6 s each on 16 vCPUs (AMD EPYC).", "HSE06 band edges of a bulk crystal in our DFT code, 2 runs (4 to 6 atoms): 8 to 12 s each on 16 vCPUs (AMD EPYC, Intel Xeon).", "r²SCAN+rVV10 relaxation of a slab in our DFT code, 3 runs (48 to 104 atoms): 81 to 2,130 s each on 16 vCPUs (AMD EPYC, Intel Xeon).", "r²SCAN+rVV10 single point of a slab in our DFT code, 3 runs (48 to 104 atoms): 29 to 144 s each on 16 vCPUs (AMD EPYC).", "HSE06 band edges of FeSe₂, at listed points and over the zone, in our DFT code (6 atoms): 11 s on 16 vCPUs (AMD EPYC).", "HSE06 band edges of KAuO₂, at listed points and over the zone, in our DFT code (4 atoms): 12 s on 16 vCPUs (AMD EPYC)."]}